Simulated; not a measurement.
{"material": "amorphous La₅₁Si₄₉ oxide", "family": "silicate, aluminate and oxynitride glasses", "design": {"Al": 0, "Mg": 0, "Sr": 0, "La": 51, "Y": 0, "Sc": 0, "Ta": 0, "Ti": 0, "nitrogen": 0}, "nominal_atomic_percent": {"La": 18.58, "Si": 17.85, "O": 63.57}, "method": "One small cell of this glass, which a learned potential quenched from the melt. r²SCAN in the DFT code relaxed the atoms without spin, in a cell whose volume the potential had set, and HSE06 was run on the result. A gap lies between a cell's highest filled and lowest empty levels at Γ, so tail and defect states count. The formation energy is from the elements' crystals and O₂ and N₂ molecules, with no correction. The quench is many orders of magnitude faster than any real melt's, and the glass has no hydrogen or pores, so a deposited film may be denser or lighter. This composition may crystallise or unmix when it is really melted.", "check_against_measurements": "None of these values has been checked against measurements.", "atoms_in_the_cell": {"La": 14, "O": 49, "Si": 14}, "shows_crystalline_order": false, "formation_energy_ev_per_atom": -3.345, "r2scan_gap_ev": 4.756, "hse06_gap_ev": 5.915, "relaxation": {"converged": true, "steps": 8, "energy_change_ev": -0.14, "largest_force_left_ev_per_angstrom": 0.049}, "structure_from_the_learned_potential": {"cubic_cell_side_angstrom": 10.431, "positions_angstrom": {"La": [[4.426, 0.006, 0.478], [9.015, 3.444, 6.585], [6.362, 7.008, 9.409], [3.57, 7.325, 6.299], [3.367, 0.161, 4.042], [2.53, 6.539, 2.065], [2.255, 1.41, 8.094], [6.855, 9.788, 5.839], [6.873, 3.556, 0.724], [0.35, 9.588, 0.646], [9.924, 5.564, 10.299], [4.389, 3.746, 4.924], [1.546, 2.577, 1.916], [9.851, 7.936, 7.565]], "O": [[5.814, 6.901, 6.96], [4.123, 7.739, 9.058], [7.76, 0.02, 3.495], [5.531, 1.295, 4.285], [2.566, 4.207, 8.842], [0.142, 6.589, 4.526], [8.987, 2.997, 8.835], [10.055, 3.988, 4.6], [6.22, 1.2, 9.077], [7.032, 1.787, 6.647], [2.244, 8.255, 4.462], [7.737, 9.519, 8.07], [10.226, 0.863, 2.543], [1.855, 7.999, 7.771], [7.71, 5.581, 0.146], [4.515, 2.663, 7.19], [4.932, 0.113, 7.07], [6.151, 4.38, 2.856], [8.053, 7.717, 5.821], [4.357, 8.255, 2.122], [5.083, 4.595, 9.934], [2.864, 4.467, 0.97], [8.608, 5.547, 2.998], [0.045, 10.411, 7.432], [6.522, 9.333, 10.341], [0.641, 1.535, 10.044], [6.057, 1.358, 1.696], [4.18, 6.305, 3.982], [1.803, 0.621, 5.671], [9.591, 7.832, 9.817], [3.612, 2.26, 10.166], [2.603, 0.387, 1.907], [1.827, 7.444, 0.038], [0.44, 5.531, 7.989], [9.584, 1.157, 5.149], [2.709, 5.126, 6.375], [0.639, 5.122, 2.345], [8.08, 5.759, 7.553], [7.008, 5.293, 5.145], [8.606, 0.681, 10.155], [2.465, 9.788, 9.59], [9.398, 3.12, 0.863], [6.554, 7.047, 3.152], [2.998, 2.619, 3.733], [10.336, 9.16, 5.104], [1.005, 3.127, 7.112], [7.955, 2.346, 3.35], [5.046, 8.706, 4.652], [0.511, 8.215, 2.526]], "Si": [[5.652, 1.537, 7.479], [3.622, 3.904, 10.058], [2.584, 8.177, 9.219], [0.67, 8.088, 4.117], [7.067, 5.531, 3.485], [0.286, 0.154, 5.869], [10.09, 5.259, 3.649], [7.241, 6.433, 6.348], [9.542, 2.092, 10.032], [6.662, 1.292, 3.166], [9.056, 1.117, 3.58], [5.051, 7.608, 3.439], [1.667, 4.568, 7.514], [7.319, 10.37, 9.38]]}}, "structure_relaxed_by_dft": {"cubic_cell_side_angstrom": 10.431, "positions_angstrom": {"La": [[4.43, 10.414, 0.475], [8.939, 3.421, 6.583], [6.345, 7.004, 9.414], [3.594, 7.371, 6.321], [3.411, 0.166, 4.075], [2.562, 6.571, 2.084], [2.172, 1.468, 8.109], [6.967, 9.805, 5.784], [6.834, 3.525, 0.668], [0.337, 9.59, 0.65], [9.916, 5.572, 10.368], [4.412, 3.767, 4.966], [1.616, 2.59, 1.913], [9.851, 7.85, 7.533]], "O": [[5.77, 6.734, 6.986], [4.132, 7.841, 9.107], [7.773, 0.045, 3.452], [5.572, 1.331, 4.302], [2.548, 4.138, 8.824], [0.164, 6.608, 4.542], [8.967, 2.966, 8.813], [10.074, 4.022, 4.634], [6.172, 1.137, 9.042], [6.999, 1.837, 6.659], [2.247, 8.284, 4.461], [7.737, 9.48, 8.059], [10.26, 0.884, 2.558], [1.866, 8.021, 7.78], [7.69, 5.56, 0.127], [4.425, 2.532, 7.21], [5.026, 0.015, 6.951], [6.159, 4.395, 2.82], [7.984, 7.674, 5.828], [4.396, 8.266, 2.146], [5.059, 4.606, 9.896], [2.85, 4.508, 0.946], [8.638, 5.548, 3.0], [0.01, 10.417, 7.422], [6.539, 9.316, 10.345], [0.611, 1.539, 10.067], [6.038, 1.376, 1.699], [4.204, 6.308, 3.983], [1.787, 0.62, 5.67], [9.596, 7.825, 9.787], [3.601, 2.272, 10.239], [2.625, 0.382, 1.951], [1.842, 7.512, 0.062], [0.46, 5.575, 8.038], [9.553, 1.145, 5.146], [2.711, 5.174, 6.407], [0.657, 5.116, 2.368], [8.106, 5.716, 7.531], [7.024, 5.24, 5.13], [8.577, 0.679, 10.141], [2.426, 9.844, 9.584], [9.349, 3.121, 0.851], [6.585, 7.042, 3.16], [3.037, 2.649, 3.765], [10.312, 9.161, 5.094], [0.969, 3.176, 7.08], [7.981, 2.374, 3.328], [5.099, 8.702, 4.662], [0.525, 8.221, 2.523]], "Si": [[5.622, 1.464, 7.441], [3.606, 3.909, 10.054], [2.575, 8.238, 9.225], [0.678, 8.104, 4.121], [7.094, 5.525, 3.471], [0.268, 0.153, 5.863], [10.11, 5.267, 3.667], [7.215, 6.365, 6.352], [9.511, 2.091, 10.032], [6.68, 1.329, 3.156], [9.069, 1.138, 3.559], [5.093, 7.605, 3.456], [1.648, 4.598, 7.513], [7.312, 10.34, 9.358]]}}, "run_times": ["a learned potential's quench at 7 K/ps in LAMMPS, 4 melts to a run, 4 runs (398 atoms): 3,168 to 4,231 s each on 4 vCPUs (AMD EPYC).", "a learned potential's quench of 6 small cells in LAMMPS (77 atoms): 256 s on 4 vCPUs (AMD EPYC).", "r²SCAN relaxation, 6 runs (77 to 82 atoms): 21 to 75 s each on 16 vCPUs (AMD EPYC).", "r²SCAN single point, 6 runs (77 to 82 atoms): 5 to 14 s each on 16 vCPUs (AMD EPYC).", "HSE06 single point, 6 runs (77 to 82 atoms): 13 to 25 s each on 16 vCPUs (AMD EPYC)."]}